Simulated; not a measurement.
{"series": "Single impacts of Ar on Si₀.₅Ge₀.₅(100)-(2×1), with one Cl on each dimer atom, along the normal, aimed at a point 0.1 Å from the middle of the widest gap between the top atoms", "what_changes": "the impact's energy", "about": "These values are gathered from the members' own records, and the series may have further members that aren't given here. A pair of members is compared in the methods that have both. The methods disagree on it if two put it in opposite orders, each by more than any stated margin, and it's otherwise too close to tell if one is within that margin. Signs are counted likewise. A percentage is null where the mean size is within the margin. Agreement between methods doesn't show that they're right.", "quantities": [{"quantity": "the share of its energy that the projectile takes away, in %", "methods_and_checks": ["Each value is from one trajectory of a neutral atom into a slab at rest, by Born–Oppenheimer dynamics in VASP in the functional that is named. It hasn't been checked against measurements. The periodic cells are small, which can change what leaves and the damage. Such cells were tested against much larger ones with Ar, on a learned potential. Where either cell lost an atom off its top, both lost as many in about 70%. The counts of broken bonds differed by 28% of their mean. Bonds are judged by distance."], "members": [{"member": "15 eV", "note": "In r²SCAN: The Ar is reflected, and keeps 3.22 eV (21.5% of its energy). Nothing else leaves within 404 fs. No bond is left broken or new.", "r²SCAN": 21.5}, {"member": "25 eV", "note": "In r²SCAN: The Ar is reflected, and keeps 2.66 eV (10.6% of its energy). Nothing else leaves within 397 fs. Once relaxed, atoms of the slab that have moved by over 1 Å: 1 Ge (it began 2.6 Å beneath the host's top). The furthest move is 4.45 Å. Bonds between its remaining atoms that are broken: 3 Ge–Ge. New ones: 6 Ge–Si and 2 Ge–Ge (2.37 to 2.85 Å). Its own record lists a doubt.", "r²SCAN": 10.6}, {"member": "35 eV", "note": "In r²SCAN: The Ar is reflected, and keeps 2.86 eV (8.2% of its energy). Nothing else leaves within 384 fs. Once relaxed, atoms of the slab that have moved by over 1 Å: 1 Ge (it began 2.6 Å beneath the host's top). The furthest move is 4.42 Å. Bonds between its remaining atoms that are broken: 3 Ge–Ge. New ones: 6 Ge–Si and 2 Ge–Ge (2.37 to 2.88 Å). Its own record lists a doubt.", "r²SCAN": 8.2}, {"member": "50 eV", "note": "In r²SCAN: The Ar is reflected, and keeps 3.36 eV (6.7% of its energy). Nothing else leaves within 262 fs. The impact reaches the slab's back, so the slab wasn't relaxed. Its own record lists a doubt.", "r²SCAN": 6.7}]}, {"quantity": "the projectile's greatest depth beneath the host's highest atom, in Å", "methods_and_checks": ["Each value is from one trajectory of a neutral atom into a slab at rest, by Born–Oppenheimer dynamics in VASP in the functional that is named. It hasn't been checked against measurements."], "members": [{"member": "15 eV", "r²SCAN": 0.91}, {"member": "25 eV", "note": "Its own record lists a doubt.", "r²SCAN": 1.17}, {"member": "35 eV", "note": "Its own record lists a doubt.", "r²SCAN": 1.29}, {"member": "50 eV", "note": "Its own record lists a doubt.", "r²SCAN": 1.4}]}, {"quantity": "the greatest kinetic energy of any of the slab's atoms, in eV", "methods_and_checks": ["Each value is from one trajectory of a neutral atom into a slab at rest, by Born–Oppenheimer dynamics in VASP in the functional that is named. It hasn't been checked against measurements."], "members": [{"member": "15 eV", "r²SCAN": 3.65}, {"member": "25 eV", "note": "Its own record lists a doubt.", "r²SCAN": 11.67}, {"member": "35 eV", "note": "Its own record lists a doubt.", "r²SCAN": 20.5}, {"member": "50 eV", "note": "Its own record lists a doubt.", "r²SCAN": 34.16}]}, {"quantity": "the potential energy at the step with the greatest force on the projectile, in eV", "methods_and_checks": ["Single points in VASP on structures from one r²SCAN trajectory for each member, counted from the slab at rest and the projectile far away. All the methods share those structures, and what an impact leaves is partly chance, so their agreement doesn't make a jump between members a trend. No such energy has been checked against a measurement."], "members": [{"member": "15 eV", "r²SCAN": 11.19, "r²SCAN+rVV10": 10.96, "PBEsol": 10.32, "RPBE": 11.82}, {"member": "25 eV", "note": "Its own record lists a doubt.", "r²SCAN": 17.7, "r²SCAN+rVV10": 17.47, "PBEsol": 16.63, "RPBE": 18.33}, {"member": "35 eV", "note": "Its own record lists a doubt.", "r²SCAN": 24.25, "r²SCAN+rVV10": 24.02, "PBEsol": 23.04, "RPBE": 24.86}, {"member": "50 eV", "note": "Its own record lists a doubt.", "r²SCAN": 34.23, "r²SCAN+rVV10": 34.01, "PBEsol": 32.83, "RPBE": 34.8, "HSE06": 34.41}], "agreement": {"margin": 0.2, "all methods": {"on_each_member's_sign": {"agree": 4, "disagree": 0}, "on_each_pair's_order": {"agree": 6, "disagree": 0}}, "r²SCAN+rVV10 against r²SCAN": {"on_each_member's_sign": {"agree": 4, "disagree": 0}, "on_each_pair's_order": {"agree": 6, "disagree": 0}, "mean_difference": -0.227, "mean_absolute_difference_as_percent_of_the_mean_size": 1.0, "mean_absolute_difference_in_changes_between_members_as_percent_of_their_mean_size": 0.0}, "PBEsol against r²SCAN": {"on_each_member's_sign": {"agree": 4, "disagree": 0}, "on_each_pair's_order": {"agree": 6, "disagree": 0}, "mean_difference": -1.14, "mean_absolute_difference_as_percent_of_the_mean_size": 5.2, "mean_absolute_difference_in_changes_between_members_as_percent_of_their_mean_size": 2.3}, "RPBE against r²SCAN": {"on_each_member's_sign": {"agree": 4, "disagree": 0}, "on_each_pair's_order": {"agree": 6, "disagree": 0}, "mean_difference": 0.61, "mean_absolute_difference_as_percent_of_the_mean_size": 2.8, "mean_absolute_difference_in_changes_between_members_as_percent_of_their_mean_size": 0.3}}}, {"quantity": "the lasting energy of the relaxed slab and of all that left it, in eV", "methods_and_checks": ["Single points in VASP on structures from one r²SCAN trajectory for each member, counted from the slab at rest and the projectile far away. All the methods share those structures, and what an impact leaves is partly chance, so their agreement doesn't make a jump between members a trend. No such energy has been checked against a measurement. The periodic cells are small, which can change what leaves and the damage. Such cells were tested against much larger ones with Ar, on a learned potential. Where either cell lost an atom off its top, both lost as many in about 70%. The counts of broken bonds differed by 28% of their mean. Bonds are judged by distance."], "members": [{"member": "15 eV", "note": "No bond is left broken or new."}, {"member": "25 eV", "note": "One k-point couples the damage to its periodic images, so each method's value includes +0.31 eV, by which a shifted 2×2 mesh changes r²SCAN's on the same structures. Its own record lists a doubt.", "r²SCAN": 6.92, "r²SCAN+rVV10": 6.88, "PBEsol": 5.88, "RPBE": 6.06}, {"member": "35 eV", "note": "One k-point couples the damage to its periodic images, so each method's value includes +0.30 eV, by which a shifted 2×2 mesh changes r²SCAN's on the same structures. Its own record lists a doubt.", "r²SCAN": 6.97, "r²SCAN+rVV10": 6.9, "PBEsol": 5.76, "RPBE": 6.03}, {"member": "50 eV", "note": "The impact reaches the slab's back, so the slab wasn't relaxed. Its own record lists a doubt."}], "agreement": {"margin": 0.3, "all methods": {"on_each_member's_sign": {"agree": 2, "disagree": 0}, "on_each_pair's_order": {"agree": 0, "disagree": 0, "too_close_to_tell": 1}}, "r²SCAN+rVV10 against r²SCAN": {"on_each_member's_sign": {"agree": 2, "disagree": 0}, "on_each_pair's_order": {"agree": 0, "disagree": 0, "too_close_to_tell": 1}, "mean_difference": -0.055, "mean_absolute_difference_as_percent_of_the_mean_size": 0.8, "mean_absolute_difference_in_changes_between_members_as_percent_of_their_mean_size": null}, "PBEsol against r²SCAN": {"on_each_member's_sign": {"agree": 2, "disagree": 0}, "on_each_pair's_order": {"agree": 0, "disagree": 0, "too_close_to_tell": 1}, "mean_difference": -1.12, "mean_absolute_difference_as_percent_of_the_mean_size": 16.2, "mean_absolute_difference_in_changes_between_members_as_percent_of_their_mean_size": null}, "RPBE against r²SCAN": {"on_each_member's_sign": {"agree": 2, "disagree": 0}, "on_each_pair's_order": {"agree": 0, "disagree": 0, "too_close_to_tell": 1}, "mean_difference": -0.9, "mean_absolute_difference_as_percent_of_the_mean_size": 13.0, "mean_absolute_difference_in_changes_between_members_as_percent_of_their_mean_size": null}}}]}